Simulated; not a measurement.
{"formula": "Ta3S5", "space_group": "P1", "property": "a calculation that gave no result", "of": {"calculation": "the study of a defect", "settings": {"put": "vacancy", "on": "Ta", "light": true}}, "method": {"name": "the study of a defect, for the crystal as relaxed in r²SCAN", "program": "dft"}, "caution": "The crystal's structure or ground state is in some doubt; see the notes after the results.", "structure": {"cell": {"a": 7.875, "b": 8.832, "c": 9.192, "alpha": 93.97, "beta": 95.14, "gamma": 113.4}, "sites": [["Ta", "1a", 0, 0, 0], ["Ta", "1a", 0.0306, 0.8968, 0.5038], ["Ta", "1a", 0.1412, 0.3086, 0.6042], ["Ta", "1a", 0.233, 0.7051, 0.703], ["Ta", "1a", 0.3391, 0.1039, 0.8016], ["Ta", "1a", 0.4346, 0.5026, 0.8957], ["Ta", "1a", 0.544, 0.908, 0.0031], ["Ta", "1a", 0.5924, 0.3949, 0.5974], ["Ta", "1a", 0.6381, 0.303, 0.1068], ["Ta", "1a", 0.7394, 0.7068, 0.2016], ["Ta", "1a", 0.8385, 0.1032, 0.3004], ["Ta", "1a", 0.9357, 0.5042, 0.4033], ["S", "1a", 0.0038, 0.0539, 0.7336], ["S", "1a", 0.0452, 0.9534, 0.249], ["S", "1a", 0.1065, 0.4529, 0.8319], ["S", "1a", 0.1321, 0.3565, 0.3424], ["S", "1a", 0.2078, 0.8539, 0.9343], ["S", "1a", 0.2295, 0.7528, 0.4433], ["S", "1a", 0.3038, 0.2536, 0.0315], ["S", "1a", 0.3251, 0.1427, 0.5354], ["S", "1a", 0.4119, 0.6562, 0.1267], ["S", "1a", 0.431, 0.5672, 0.6347], ["S", "1a", 0.5085, 0.0504, 0.2313], ["S", "1a", 0.5318, 0.9544, 0.7408], ["S", "1a", 0.6016, 0.4526, 0.3321], ["S", "1a", 0.6411, 0.354, 0.8483], ["S", "1a", 0.704, 0.8527, 0.4275], ["S", "1a", 0.7321, 0.7473, 0.9325], ["S", "1a", 0.8046, 0.2512, 0.5308], ["S", "1a", 0.8382, 0.1702, 0.0401], ["S", "1a", 0.8986, 0.6492, 0.6347], ["S", "1a", 0.933, 0.5556, 0.1444]], "relaxed_in": "r²SCAN", "starting_structure": "a guess, made by putting other elements into another crystal's structure, and relaxing or resizing it with learned potentials"}, "ground_state": {"method": "r²SCAN", "program": "dft", "energy_above_hull_meV_per_atom": 0, "magnetic_order": "none"}, "notes_on_the_results": {"notes": ["The crystal has no gap in HSE06, so its defects have no levels.", "The remaining notes are on the crystal's structure and ground state.", "The ground state's bands, in r²SCAN, touch or overlap only slightly, and that functional can close a real gap."]}, "run_times": {"this_calculation": ["r²SCAN single point (32 atoms, 3×3×3 k-mesh): 16 s on 16 vCPUs (AMD EPYC).", "HSE06 single point with band energies (32 atoms, 24 k-points, bands at 5 k-points): 8.6 min on 32 vCPUs (AMD EPYC).", "HSE06 single point (32 atoms, 24 k-points): 5.5 min on 32 vCPUs (AMD EPYC).", "Together these used 7.6 vCPU-hours."]}}